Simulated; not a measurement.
{"material": "amorphous Si₇₃La₂₇ oxide", "family": "silicate, aluminate and oxynitride glasses", "design": {"Al": 0, "Mg": 0, "Sr": 0, "La": 27, "Y": 0, "Sc": 0, "Ta": 0, "Ti": 0, "nitrogen": 0}, "nominal_atomic_percent": {"Si": 25.48, "La": 9.42, "O": 65.1}, "method": "One small cell of this glass, which a learned potential quenched from the melt. r²SCAN in the DFT code relaxed the atoms without spin, in a cell whose volume the potential had set, and HSE06 was run on the result. A gap lies between a cell's highest filled and lowest empty levels at Γ, so tail and defect states count. The formation energy is from the elements' crystals and O₂ and N₂ molecules, with no correction. The quench is many orders of magnitude faster than any real melt's, and the glass has no hydrogen or pores, so a deposited film may be denser or lighter. This composition may crystallise or unmix when it is really melted.", "check_against_measurements": "None of these values has been checked against measurements.", "atoms_in_the_cell": {"La": 6, "O": 51, "Si": 21}, "shows_crystalline_order": false, "formation_energy_ev_per_atom": -3.066, "r2scan_gap_ev": 4.722, "hse06_gap_ev": 6.023, "relaxation": {"converged": true, "steps": 8, "energy_change_ev": -0.168, "largest_force_left_ev_per_angstrom": 0.049}, "structure_from_the_learned_potential": {"cubic_cell_side_angstrom": 10.528, "positions_angstrom": {"La": [[5.753, 6.492, 6.372], [2.549, 3.097, 5.194], [2.146, 0.113, 9.914], [4.302, 3.925, 1.619], [8.624, 2.112, 2.277], [8.681, 4.668, 7.118]], "O": [[4.191, 4.138, 9.902], [3.833, 1.568, 0.775], [5.676, 0.793, 8.902], [5.07, 2.956, 7.641], [8.439, 7.458, 2.365], [0.315, 3.872, 7.344], [10.397, 9.811, 2.706], [0.737, 3.829, 9.997], [8.584, 10.311, 9.015], [3.326, 4.858, 7.437], [7.827, 7.198, 6.284], [6.582, 5.752, 3.294], [0.491, 6.112, 0.689], [1.899, 5.599, 5.489], [1.79, 8.095, 1.921], [3.395, 2.175, 3.22], [6.848, 6.182, 0.679], [0.651, 6.321, 3.275], [1.557, 1.132, 5.58], [1.483, 6.893, 7.821], [5.832, 9.144, 4.856], [7.777, 2.2, 8.052], [5.6, 9.138, 7.468], [8.721, 9.533, 1.032], [3.91, 9.444, 9.523], [8.421, 1.903, 0.089], [10.409, 1.683, 8.793], [4.88, 10.503, 2.764], [10.077, 8.356, 6.862], [1.87, 9.464, 7.053], [6.635, 3.172, 2.969], [3.696, 7.271, 6.431], [8.974, 5.131, 9.829], [2.446, 2.607, 8.43], [9.681, 3.937, 1.601], [6.491, 9.141, 10.049], [6.224, 0.906, 6.335], [1.981, 9.299, 4.359], [0.434, 3.841, 4.395], [0.732, 9.046, 9.275], [9.151, 8.602, 4.39], [2.82, 5.57, 1.894], [3.857, 0.0, 5.857], [8.488, 7.656, 9.641], [7.555, 10.077, 3.099], [4.717, 4.391, 4.471], [2.274, 0.026, 2.038], [7.152, 4.354, 5.461], [5.918, 8.093, 2.422], [6.92, 5.776, 8.48], [9.873, 6.137, 5.446]], "Si": [[9.219, 7.68, 5.675], [5.394, 9.708, 9.034], [3.657, 0.925, 2.234], [6.195, 1.761, 7.73], [6.031, 9.487, 3.253], [8.888, 9.035, 2.728], [6.29, 4.308, 4.083], [8.795, 1.383, 9.163], [0.85, 8.428, 7.813], [3.802, 3.648, 8.466], [2.573, 6.226, 6.84], [8.134, 9.174, 10.118], [1.427, 9.381, 2.831], [7.724, 6.23, 9.807], [5.362, 10.053, 6.118], [0.533, 5.413, 4.57], [10.218, 4.75, 0.344], [2.249, 10.233, 5.688], [1.509, 6.481, 1.907], [6.967, 6.857, 2.178], [0.822, 3.046, 8.6]]}}, "structure_relaxed_by_dft": {"cubic_cell_side_angstrom": 10.528, "positions_angstrom": {"La": [[5.683, 6.263, 6.449], [2.549, 3.117, 5.153], [2.106, 0.039, 9.951], [4.352, 3.903, 1.577], [8.581, 2.181, 2.25], [8.743, 4.729, 7.093]], "O": [[4.177, 4.154, 9.881], [3.822, 1.56, 0.773], [5.63, 0.851, 8.9], [5.034, 3.002, 7.624], [8.487, 7.462, 2.279], [0.342, 3.866, 7.358], [10.449, 9.688, 2.683], [0.712, 3.781, 10.04], [8.531, 10.336, 8.994], [3.256, 4.848, 7.451], [7.766, 7.065, 6.225], [6.68, 5.732, 3.336], [0.578, 6.099, 0.689], [1.949, 5.665, 5.447], [1.925, 8.076, 1.889], [3.489, 2.196, 3.226], [6.848, 6.137, 0.717], [0.657, 6.411, 3.263], [1.572, 1.118, 5.473], [1.382, 6.899, 7.759], [5.872, 9.225, 4.848], [7.742, 2.231, 8.052], [5.638, 9.193, 7.482], [8.747, 9.575, 0.995], [3.892, 9.455, 9.481], [8.422, 1.939, 0.068], [10.378, 1.677, 8.775], [4.918, 10.506, 2.728], [9.937, 8.368, 6.886], [1.763, 9.48, 7.035], [6.576, 3.178, 2.92], [3.728, 7.246, 6.556], [9.017, 5.174, 9.842], [2.425, 2.573, 8.468], [9.651, 4.013, 1.634], [6.459, 9.212, 10.093], [6.166, 0.967, 6.322], [1.993, 9.228, 4.373], [0.494, 3.913, 4.353], [0.66, 9.007, 9.27], [9.074, 8.592, 4.374], [2.828, 5.491, 2.007], [3.83, 10.485, 5.893], [8.405, 7.67, 9.649], [7.585, 10.098, 3.046], [4.828, 4.444, 4.624], [2.285, 0.038, 2.096], [7.302, 4.187, 5.413], [5.964, 8.068, 2.474], [6.919, 5.707, 8.529], [9.91, 6.174, 5.44]], "Si": [[9.139, 7.668, 5.654], [5.381, 9.76, 9.031], [3.679, 0.933, 2.241], [6.16, 1.803, 7.718], [6.07, 9.498, 3.241], [8.905, 9.027, 2.684], [6.35, 4.279, 4.101], [8.767, 1.402, 9.142], [0.755, 8.432, 7.788], [3.749, 3.644, 8.471], [2.538, 6.243, 6.851], [8.105, 9.201, 10.109], [1.489, 9.323, 2.837], [7.716, 6.212, 9.837], [5.363, 10.073, 6.126], [0.573, 5.486, 4.555], [10.241, 4.772, 0.362], [2.229, 10.214, 5.672], [1.573, 6.47, 1.923], [7.012, 6.835, 2.207], [0.807, 3.029, 8.615]]}}, "run_times": ["a learned potential's quench at 7 K/ps in LAMMPS, 4 melts to a run, 4 runs (401 atoms): 4,467 to 4,657 s each on 4 vCPUs (AMD EPYC, Intel Xeon).", "a learned potential's quench of 6 small cells in LAMMPS (80 atoms): 270 s on 4 vCPUs (Intel Xeon).", "r²SCAN relaxation, 6 runs (78 to 83 atoms): 27 to 140 s each on 16 vCPUs (AMD EPYC, Intel Xeon).", "r²SCAN single point, 6 runs (78 to 83 atoms): 6 to 14 s each on 16 vCPUs (AMD EPYC, Intel Xeon).", "HSE06 single point, 6 runs (78 to 83 atoms): 15 to 59 s each on 16 vCPUs (AMD EPYC, Intel Xeon)."]}